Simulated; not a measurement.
{"property": "how strain changes a point defect's energies", "host": "zinc-blende ZnS", "formula": "ZnS", "defect": "Ge on a site of Zn", "symbol": "Ge_Zn", "method": "Plane-wave PAW DFT, in a supercell of 256 sites with one k-point away from Γ, Gaussian smearing of 0.01 eV and no symmetry, at 0 K and without vibrations, dispersion or spin–orbit coupling. Each charge starts from its own lowest site, structure and spin, which a search of many sites, rebonded shapes and random moves had found in r²SCAN and HSE06, without strain. HSE06 relaxed the atoms to 0.005 eV/Å without strain, and to 0.01 at each strain of the series. DD-r²SCAN and r²SCAN each moved the atoms again, without strain. Each method has its own lattice and elastic constants, and its cutoff's middle is 390 eV in HSE06, 450 eV in DD-r²SCAN and 450 eV in r²SCAN. DD-r²SCAN is a dielectric-dependent global hybrid on r²SCAN, whose 18.4% of exact exchange is the inverse of r²SCAN's optical permittivity. G₀W₀ gives only the slope of the host's gap, on r²SCAN's orbitals and lattice and among 6×6×6 k-points. Each relaxed cell was searched for lower electronic states, with an open shell's net spin held. A strained one starts from the unstrained structure and magnetic order, so another form may come lower under strain. Dipoles come from the stress less the perfect supercell's, averaged over the defect's own symmetry. Charged formation energies have Kumagai and Oba's correction, with r²SCAN's static permittivity and its slope in the strain. Their dipoles take the band edge's own slope, in place of the program's estimated offset.", "known_error": "Against measurements, and as a share of their mean size, HSE06 missed the volumes of 12 dopants in Si, Ge, GaAs and diamond by 20% on average, the pressure shifts of 16 levels in Si, Ge, GaAs and InP by 19%, and the traceless dipoles of 6 defects in Si and diamond by 26%, with every clear sign right. Most of those levels' shifts are largely the band's own. No other host was checked, and so no oxide or nitride.", "definitions": "Strain and stress are positive in tension. The conventional cell's a lies along x and its b in the plane of x and y, and tensors are listed as xx, yy, zz, yz, xz and xy. The elastic dipole is minus the formation energy's slope in the strain, with the atoms' chemical potentials fixed. The relaxation volume is that energy's slope in the pressure, where 1 Å³ is 6.24 meV/GPa. It's the crystal's change of volume at a fixed number of sites. An atom's listed neighbours are only its nearest, and may leave out bonds that are over about a tenth longer. A charged defect's values depend on where its electrons go, and have the Fermi level tied to the valence band's top unless they name the conduction band. Where a strain splits either edge, dipoles and slopes take its mean, while the series takes the highest valence state and the lowest conduction one. Under biaxial strain the crystal is a film on the named plane with a free face, and under uniaxial stress a bar along the named direction with free sides, both by linear elasticity.", "notes": [], "host_crystal": {"space_group": "F-43m", "a_b_c_Å": {"HSE06": [5.425, 5.425, 5.425], "DD-r²SCAN": [5.393, 5.393, 5.393], "r²SCAN": [5.39, 5.39, 5.39]}, "volume_per_atom_Å3": {"HSE06": 19.96, "DD-r²SCAN": 19.61, "r²SCAN": 19.58}, "bulk_modulus_GPa": {"HSE06": 75, "DD-r²SCAN": 80, "r²SCAN": 79}, "elastic_constants_in_HSE06_GPa": {"C11": 103, "C12": 61, "C44": 48}, "band_gap_eV": {"HSE06": 3.28, "DD-r²SCAN": 3.93, "r²SCAN": 2.71}, "gap_under_pressure_meV_per_GPa": {"HSE06": 63.2, "DD-r²SCAN": 61.6, "r²SCAN": 58.5, "G₀W₀": 63.8}, "dipole_to_add_per_unit_charge_for_the_conduction_band_in_HSE06_eV": [4.7, 4.7, 4.7, 0.0, 0.0, 0.0]}, "states": [{"charge": 2, "net_spin_μB": 0, "structure_in_HSE06": {"point_group_within_0.04_Å": "-43m", "in_words": "One Ge has 4 S at 2.25 Å, and lies on a site of Zn, which in the perfect crystal has 4 neighbours at a mean 2.35 Å.", "nearest_atoms_Å": ["Ge 0.00 0.00 0.00", "S 1.30 1.30 1.30", "S 1.30 -1.30 -1.30", "S -1.30 1.30 -1.30", "S -1.30 -1.30 1.30"]}, "Bader_charges_and_volumes_in_HSE06": "Ge +1.49 e and 13.1 Å³; the perfect host's S -0.98 e and 26.7 Å³; the perfect host's Zn +0.98 e and 13.2 Å³", "elastic_dipole_eV": {"HSE06": [4.8, 4.8, 4.8, 0.0, 0.0, 0.0], "DD-r²SCAN": [5.0, 5.0, 5.0, 0.0, 0.0, 0.0], "r²SCAN": [5.3, 5.3, 5.3, 0.0, 0.0, 0.0]}, "relaxation_volume_Å3": {"HSE06": 10.3, "DD-r²SCAN": 10.0, "r²SCAN": 10.8}, "relaxation_volume_with_the_Fermi_level_at_the_conduction_band_Å3": {"HSE06": 30.5, "DD-r²SCAN": 29.7, "r²SCAN": 29.6}, "slopes_of_the_formation_energy": {"meV_per_%_of_biaxial_strain": {"(0 0 1)": {"HSE06": -40, "DD-r²SCAN": -40, "r²SCAN": -43}}, "meV_per_%_of_strain_under_uniaxial_stress": {"[1 1 0]": {"HSE06": -20, "DD-r²SCAN": -20, "r²SCAN": -22}}}}, {"charge": 1, "net_spin_μB": 1, "structure_in_HSE06": {"point_group_within_0.04_Å": "-43m", "in_words": "One Ge has 4 S at 2.42 Å, and lies on a site of Zn, which in the perfect crystal has 4 neighbours at a mean 2.35 Å. The largest moments, in μB, are 0.20 on Ge, 0.16 on S, 0.16 on S and 0.16 on S.", "nearest_atoms_Å": ["Ge 0.00 0.00 0.00", "S 1.40 1.40 1.39", "S 1.39 -1.39 -1.40", "S -1.39 1.39 -1.39", "S -1.40 -1.39 1.39"]}, "Bader_charges_and_volumes_in_HSE06": "Ge +1.14 e and 16.9 Å³", "elastic_dipole_eV": {"HSE06": [4.7, 4.7, 4.7, 0.0, 0.0, 0.0], "DD-r²SCAN": [5.1, 5.1, 5.1, 0.0, 0.0, 0.0], "r²SCAN": [5.3, 5.3, 5.3, 0.0, 0.0, 0.0]}, "relaxation_volume_Å3": {"HSE06": 10.1, "DD-r²SCAN": 10.1, "r²SCAN": 10.8}, "relaxation_volume_with_the_Fermi_level_at_the_conduction_band_Å3": {"HSE06": 20.3, "DD-r²SCAN": 20.0, "r²SCAN": 20.2}, "slopes_of_the_formation_energy": {"meV_per_%_of_biaxial_strain": {"(0 0 1)": {"HSE06": -39, "DD-r²SCAN": -40, "r²SCAN": -43}}, "meV_per_%_of_strain_under_uniaxial_stress": {"[1 1 0]": {"HSE06": -20, "DD-r²SCAN": -21, "r²SCAN": -22}}}}, {"charge": 0, "net_spin_μB": 0, "structure_in_HSE06": {"point_group_within_0.04_Å": "-43m", "in_words": "One Ge has 4 S at 2.57 Å, and lies on a site of Zn, which in the perfect crystal has 4 neighbours at a mean 2.35 Å.", "nearest_atoms_Å": ["Ge 0.00 0.00 0.00", "S -1.48 -1.48 1.49", "S 1.48 1.48 1.49", "S -1.49 1.49 -1.48", "S 1.49 -1.49 -1.48"]}, "Bader_charges_and_volumes_in_HSE06": "Ge +0.96 e and 19.9 Å³", "elastic_dipole_eV": {"HSE06": [6.7, 6.7, 6.7, 0.0, 0.0, 0.0], "DD-r²SCAN": [7.1, 7.1, 7.1, 0.0, 0.0, 0.0], "r²SCAN": [7.0, 7.0, 7.0, 0.0, 0.0, 0.0]}, "relaxation_volume_Å3": {"HSE06": 14.3, "DD-r²SCAN": 14.3, "r²SCAN": 14.4}, "slopes_of_the_formation_energy": {"meV_per_%_of_biaxial_strain": {"(0 0 1)": {"HSE06": -55, "DD-r²SCAN": -57, "r²SCAN": -57}}, "meV_per_%_of_strain_under_uniaxial_stress": {"[1 1 0]": {"HSE06": -28, "DD-r²SCAN": -29, "r²SCAN": -29}}}}], "levels": [{"transition": "(+2/+1)", "above_the_valence_band_eV": {"HSE06": 1.65, "DD-r²SCAN": 1.88, "r²SCAN": 1.06}, "growth_of_its_distance_from_the_valence_band_meV_per_GPa": {"HSE06": -1, "DD-r²SCAN": 1, "r²SCAN": 0}, "growth_of_its_distance_from_the_conduction_band_meV_per_GPa": {"HSE06": 64, "DD-r²SCAN": 61, "r²SCAN": 59}}, {"transition": "(+1/0)", "above_the_valence_band_eV": {"HSE06": 1.65, "DD-r²SCAN": 1.94, "r²SCAN": 1.2}, "growth_of_its_distance_from_the_valence_band_meV_per_GPa": {"HSE06": 26, "DD-r²SCAN": 26, "r²SCAN": 22}, "growth_of_its_distance_from_the_conduction_band_meV_per_GPa": {"HSE06": 37, "DD-r²SCAN": 36, "r²SCAN": 36}}], "agreement_of_the_methods": "Each of the defect's volumes and slopes has 3 methods. Of the 14 that aren't close to zero, they agree on every sign, and their range is a median 7% of the largest size. They agree on the order of the charges' volumes.", "series_in_HSE06": {"hydrostatic_pressure": {"volume_change_%": [-1.5, 0.0, 1.5], "pressure_GPa": [1.16, 0.0, -1.09], "band_gap_eV": [3.355, 3.284, 3.213], "charge_+2": {"change_in_formation_energy_meV": [75, 0, -74], "the_same_at_the_conduction_band_meV": [217, 0, -216], "mean_distance_from_Ge_to_its_4_nearest_S_Å": [2.245, 2.25, 2.256]}, "charge_+1": {"change_in_formation_energy_meV": [72, 0, -70], "the_same_at_the_conduction_band_meV": [143, 0, -141], "mean_distance_from_Ge_to_its_4_nearest_S_Å": [2.406, 2.415, 2.424]}, "charge_0": {"change_in_formation_energy_meV": [102, 0, -99], "mean_distance_from_Ge_to_its_4_nearest_S_Å": [2.561, 2.572, 2.583]}, "(+2/+1)_above_the_valence_band_eV": [1.652, 1.654, 1.658], "(+1/0)_above_the_valence_band_eV": [1.676, 1.646, 1.617], "notes": ["At 0 and +1.5%, the two levels of the charge +1 are in reverse order, so it isn't stable at any Fermi level there."]}, "biaxial_strain_on_(0 0 1)": {"strain_%": [-2.0, -1.0, 0.0, 1.0, 2.0], "stress_GPa": [-1.97, -0.95, 0.0, 0.9, 1.75], "volume_change_per_unit_strain": 0.82, "band_gap_eV": [3.3, 3.295, 3.284, 3.194, 3.108], "rise_of_the_valence_top_beyond_its_mean_slope_meV": [58, 27, 0, 50, 95], "what_spin–orbit_coupling_would_add_to_that_rise_meV": [-1, -1, 0, -14, -19], "charge_+2": {"change_in_formation_energy_meV": [192, 94, 0, 58, 104], "the_same_at_the_conduction_band_meV": [224, 116, 0, -122, -247], "mean_distance_from_Ge_to_its_4_nearest_S_Å": [2.244, 2.247, 2.25, 2.254, 2.257]}, "charge_+1": {"change_in_formation_energy_meV": [131, 66, 0, 9, 13], "the_same_at_the_conduction_band_meV": [147, 77, 0, -81, -163], "mean_distance_from_Ge_to_its_4_nearest_S_Å": [2.403, 2.41, 2.415, 2.42, 2.426]}, "charge_0": {"change_in_formation_energy_meV": [101, 53, 0, -57, -119], "mean_distance_from_Ge_to_its_4_nearest_S_Å": [2.559, 2.565, 2.572, 2.579, 2.583]}, "(+2/+1)_above_the_valence_band_eV": [1.594, 1.626, 1.654, 1.605, 1.563], "(+1/0)_above_the_valence_band_eV": [1.616, 1.633, 1.646, 1.579, 1.514], "notes": ["At 0, +1% and +2%, the two levels of the charge +1 are in reverse order, so it isn't stable at any Fermi level there."]}, "uniaxial_stress_along_[1 1 0]": {"strain_%": [-1.0, 0.0, 1.0], "stress_GPa": [-0.96, 0.0, 0.93], "volume_change_per_unit_strain": 0.42, "band_gap_eV": [3.26, 3.284, 3.237], "rise_of_the_valence_top_beyond_its_mean_slope_meV": [42, 0, 25], "what_spin–orbit_coupling_would_add_to_that_rise_meV": [-13, 0, -5], "charge_+2": {"change_in_formation_energy_meV": [104, 0, 30], "the_same_at_the_conduction_band_meV": [56, 0, -64], "mean_distance_from_Ge_to_its_4_nearest_S_Å": [2.249, 2.25, 2.252]}, "charge_+1": {"change_in_formation_energy_meV": [59, 0, 2], "the_same_at_the_conduction_band_meV": [35, 0, -45], "mean_distance_from_Ge_to_its_4_nearest_S_Å": [2.412, 2.415, 2.418]}, "charge_0": {"change_in_formation_energy_meV": [22, 0, -36], "mean_distance_from_Ge_to_its_4_nearest_S_Å": [2.568, 2.572, 2.574]}, "(+2/+1)_above_the_valence_band_eV": [1.609, 1.654, 1.627], "(+1/0)_above_the_valence_band_eV": [1.608, 1.646, 1.608], "notes": ["At -1%, 0 and +1%, the two levels of the charge +1 are in reverse order, so it isn't stable at any Fermi level there."]}}, "run_times": ["HSE06 relaxation and search for lower states of the perfect supercell, in the DFT code (256 atoms): 50 s on one H200.", "HSE06 relaxation and search for lower states, in the DFT code, 3 runs (256 atoms): 65 to 75 s each on one H100.", "HSE06 relaxations and searches for lower states under strain of the perfect supercell, in the DFT code, 3 runs (256 atoms): 87 to 178 s each on one H200.", "HSE06 relaxations and searches for lower states under strain, in the DFT code, 3 runs (256 atoms): 375 to 421 s each on one H100.", "DD-r²SCAN relaxation and search for lower states of the perfect supercell, in the DFT code (256 atoms): 86 s on one H200.", "DD-r²SCAN relaxation and search for lower states, in the DFT code, 3 runs (256 atoms): 84 to 106 s each on one H100.", "r²SCAN relaxation and search for lower states of the perfect supercell, in the DFT code (256 atoms): 191 s on 32 vCPUs (AMD EPYC).", "r²SCAN relaxation and search for lower states, in the DFT code, 3 runs (256 atoms): 310 to 815 s each on 32 vCPUs (AMD EPYC, Intel Xeon)."]}